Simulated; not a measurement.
{"series": "Substitutional Sc at the 1/2⟨110⟩ edge dislocation in fcc elements", "what_changes": "the host", "about": "These values are gathered from the members' own records, and the series may have further members that aren't given here. A pair of members is compared in the methods that have both. The methods disagree on it if two put it in opposite orders, each by more than any stated margin, and it's otherwise too close to tell if one is within that margin. Signs are counted likewise. A percentage is null where the mean size is within the margin. Agreement between methods doesn't show that they're right.", "quantities": [{"quantity": "the binding energy at the best place found, in eV (positive for attraction)", "methods_and_checks": ["Plane-wave PAW DFT, on periodic arrays of dislocations 1 to 4 nm apart. PBEsol relaxed the structures, or RPBE those of Fe, Co and Ni, and the other methods are single points. This kind of calculation narrowly missed its check against measurements. r²SCAN gave 9 of 13 bindings within a factor of 1.5 (median error 18%), while H in Al, N in Fe, O in Ta and Ag in Al were 36 to 70% too weak. Differences between like cases had 13 of 16 signs right, but a median error of 53%, where 50% was allowed. That covers only the hosts Al, Fe, Ni, Cu, Ag, Ta and W."], "members": [{"member": "Ni"}, {"member": "Cu", "PBEsol": 0.5}, {"member": "Rh"}, {"member": "Pd", "RPBE": 0.15}, {"member": "Ag", "PBEsol": 0.11, "r²SCAN": 0.11, "RPBE": 0.06}, {"member": "Ir"}, {"member": "Pt"}, {"member": "Au", "PBEsol": 0.07, "r²SCAN": 0.09, "RPBE": 0.08}]}]}